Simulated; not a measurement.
{"formula": "SrSnGe", "space_group": "P3m1", "property": "Bader charges", "method": {"name": "r²SCAN, with Bader's analysis of the density", "program": "our DFT code", "known_error": "In our tests on over 100 crystals, our DFT code's and VASP's mean charges of an element differed by 0.01 e in the median, and by about 0.3 e at most, in perchlorates, where our DFT code's match a calculation with all the electrons."}, "notes": ["A Bader charge is not an oxidation state: in a salt it's usually smaller, and in an alloy it also counts how the atoms share the space.", "Our own script averages the atoms' charges, and gives any maximum of the density on a bond between two like atoms of a non-metal or metalloid to those atoms.", "Electrons between the atoms, as in an electride, count as an atom's unless the density has a maximum there.", "The values leave out spin–orbit coupling."], "caution": "The crystal's structure or ground state is in some doubt; see the notes after the results.", "values": {"mean_charges_e": {"Sr": 1.37, "Sn": -0.4, "Ge": -0.97}, "mean_basin_volumes_Å3": {"Sr": 21.1, "Sn": 35.4, "Ge": 31.4}}, "structure": {"cell": {"a": 4.337, "c": 5.393}, "sites": [["Sr", "1a", 0, 0, 0], ["Sn", "1b", "1/3", "2/3", 0.4361], ["Ge", "1c", "2/3", "1/3", 0.6477]], "relaxed_in": "r²SCAN", "starting_structure": "a guess, made by putting other elements into another crystal's structure, and relaxing or resizing it with learned potentials"}, "ground_state": {"method": "r²SCAN", "program": "our DFT code", "energy_above_hull_meV_per_atom": 4, "magnetic_order": "none"}, "notes_on_the_results": {"notes": ["The remaining notes are on the crystal's structure and ground state.", "The ground state's bands, in r²SCAN, touch or overlap only slightly, and that functional can close a real gap."]}, "run_times": {"this_property": ["Our DFT code, r²SCAN single point with Bader charges (3 atoms, 525 k-points): 6 s on 4 vCPUs (AMD EPYC)."]}}